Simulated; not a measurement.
{"series": "Ir clusters on α-cristobalite SiO₂(101) with 4.9 single silanols per nm²", "what_changes": "the number of atoms", "about": "These values are gathered from the members' own records, and the series may have further members that aren't given here. A pair of members is compared in the methods that have both. The methods disagree on it if two put it in opposite orders, each by more than any stated margin, and it's otherwise too close to tell if one is within that margin. Signs are counted likewise. A percentage is null where the mean size is within the margin. Agreement between methods doesn't show that they're right.", "quantities": [{"quantity": "heaped less flat, for the whole cluster (positive if flat is lower), in eV", "methods_and_checks": ["Slab DFT in our DFT code, on the lowest flat and heaped clusters that a search with learned potentials and DFT found. Each semilocal method relaxed those, and any hybrid's or VASP's values are single points. A positive binding is a gain. One that breaks or much stretches a bond of the slab counts as reacted, and is used only where no other was found, or where most clusters react. A cluster is heaped if an atom sits on top of others, or stands over 1.2 Å above one and clearly further from the slab, so an upright one counts. Any other is called flat, and can be tilted, puckered or even three-dimensional. Either may be a saddle. This method missed our own marks against measurements. In r²SCAN+rVV10, dimers' binding on metals had a median error of 47% (0.09 eV; always guessing the measured median gives 34%), too strong in 6 of 14, with the right sign in 10 of 11 changes over 0.1 eV. Lone atoms' binding, nearly all on metals, had a median error of 26% (0.53 eV; always guessing the measured median gives 15%), too strong in 21 of 26, with the right sign in 48 of 62 changes over 0.1 eV. Whether the flat cluster of six is the lower gave the observed wetting in 50 of 59 pairs, and wrongly said 'wets' in 9 and 'does not wet' in 0, while guessing that metals alone are wetted gets 50. No nitride, silica or passivated face was among these. The search can miss a form's lowest cluster, and the slab, its mesh or a sheet's cell can be too small. A search of twice the effort from another seed, on 25 random pairs whose surface mostly stays intact, ended over 0.1 eV lower for 8 of 129 structures and as much higher for 1 (by at most 1.2 eV, or 11% of that one's binding against free atoms). It found 6 forms that the first hadn't, and missed 3. With a denser mesh (and a metal one layer thicker) or a wider sheet, the binding per atom of 12 clusters of four against free atoms moved by at most 0.09 eV (2%). Heaped less flat moved by at most 0.11 eV (10% of its mean size), but for one case whose new search missed the lowest heap, by 2.0 eV."], "members": [{"member": "2 atoms", "note": "Its flat form's atoms differ in height by 0.9 Å, so that form isn't a level layer. A reacted structure lies 0.9 eV lower in r²SCAN+rVV10. Its own record lists doubts.", "r²SCAN+rVV10": -0.26, "rev-vdW-DF2": -0.27, "HSE06+D3(BJ)": -0.25}, {"member": "3 atoms", "note": "A reacted structure lies 0.4 eV lower in r²SCAN+rVV10. Its own record lists doubts.", "r²SCAN+rVV10": -0.28, "PBEsol": -0.19, "rev-vdW-DF2": -0.32}, {"member": "4 atoms", "note": "Its flat form's atoms differ in height by 1.0 Å, so that form isn't a level layer. A reacted structure lies 0.5 eV lower in r²SCAN+rVV10. Its own record lists doubts.", "r²SCAN+rVV10": -0.23, "PBEsol": -0.28, "rev-vdW-DF2": -0.23, "HSE06+D3(BJ)": -0.22}, {"member": "5 atoms", "note": "Its flat form's atoms differ in height by 1.0 Å, so that form isn't a level layer. A reacted structure lies 1.1 eV lower in r²SCAN+rVV10. Its own record lists doubts.", "r²SCAN+rVV10": -0.21, "PBEsol": 0.07, "rev-vdW-DF2": 0.23}, {"member": "6 atoms", "note": "Its flat form's atoms differ in height by 1.3 Å, so that form isn't a level layer. A reacted structure lies 1.1 eV lower in r²SCAN+rVV10. Its own record lists doubts.", "r²SCAN+rVV10": -1.01, "HSE06+D3(BJ)": -1.07}], "agreement": {"margin": 0.05, "all methods": {"on_each_member's_sign": {"agree": 4, "disagree": 1}, "on_each_pair's_order": {"agree": 3, "disagree": 1, "too_close_to_tell": 4}}, "rev-vdW-DF2 against r²SCAN+rVV10": {"on_each_member's_sign": {"agree": 3, "disagree": 1}, "on_each_pair's_order": {"agree": 1, "disagree": 0, "too_close_to_tell": 5}, "mean_difference": 0.0975, "mean_absolute_difference_as_percent_of_the_mean_size": 50.0, "mean_absolute_difference_in_changes_between_members_as_percent_of_their_mean_size": null}, "HSE06+D3(BJ) against r²SCAN+rVV10": {"on_each_member's_sign": {"agree": 3, "disagree": 0}, "on_each_pair's_order": {"agree": 2, "disagree": 0, "too_close_to_tell": 1}, "mean_difference": -0.0133, "mean_absolute_difference_as_percent_of_the_mean_size": 5.3, "mean_absolute_difference_in_changes_between_members_as_percent_of_their_mean_size": 9.0}, "PBEsol against r²SCAN+rVV10": {"on_each_member's_sign": {"agree": 2, "disagree": 1}, "on_each_pair's_order": {"agree": 1, "disagree": 0, "too_close_to_tell": 2}, "mean_difference": 0.107, "mean_absolute_difference_as_percent_of_the_mean_size": 58.3, "mean_absolute_difference_in_changes_between_members_as_percent_of_their_mean_size": null}}}, {"quantity": "binding of the last atom, against a lone adatom, in eV", "methods_and_checks": ["Slab DFT in our DFT code, on the lowest flat and heaped clusters that a search with learned potentials and DFT found. Each semilocal method relaxed those, and any hybrid's or VASP's values are single points. A positive binding is a gain. One that breaks or much stretches a bond of the slab counts as reacted, and is used only where no other was found, or where most clusters react. A cluster is heaped if an atom sits on top of others, or stands over 1.2 Å above one and clearly further from the slab, so an upright one counts. Any other is called flat, and can be tilted, puckered or even three-dimensional. Either may be a saddle. This method missed our own marks against measurements. In r²SCAN+rVV10, dimers' binding on metals had a median error of 47% (0.09 eV; always guessing the measured median gives 34%), too strong in 6 of 14, with the right sign in 10 of 11 changes over 0.1 eV. Lone atoms' binding, nearly all on metals, had a median error of 26% (0.53 eV; always guessing the measured median gives 15%), too strong in 21 of 26, with the right sign in 48 of 62 changes over 0.1 eV. Whether the flat cluster of six is the lower gave the observed wetting in 50 of 59 pairs, and wrongly said 'wets' in 9 and 'does not wet' in 0, while guessing that metals alone are wetted gets 50. No nitride, silica or passivated face was among these. The search can miss a form's lowest cluster, and the slab, its mesh or a sheet's cell can be too small. A search of twice the effort from another seed, on 25 random pairs whose surface mostly stays intact, ended over 0.1 eV lower for 8 of 129 structures and as much higher for 1 (by at most 1.2 eV, or 11% of that one's binding against free atoms). It found 6 forms that the first hadn't, and missed 3. With a denser mesh (and a metal one layer thicker) or a wider sheet, the binding per atom of 12 clusters of four against free atoms moved by at most 0.09 eV (2%). Heaped less flat moved by at most 0.11 eV (10% of its mean size), but for one case whose new search missed the lowest heap, by 2.0 eV."], "members": [{"member": "2 atoms", "note": "Its flat form's atoms differ in height by 0.9 Å, so that form isn't a level layer. A reacted structure lies 0.9 eV lower in r²SCAN+rVV10. Its own record lists doubts.", "r²SCAN+rVV10": 3.07, "PBEsol": 2.57, "rev-vdW-DF2": 3.12, "HSE06+D3(BJ)": 2.85}, {"member": "3 atoms", "note": "A reacted structure lies 0.4 eV lower in r²SCAN+rVV10. Its own record lists doubts.", "r²SCAN+rVV10": 3.43, "PBEsol": 3.38, "rev-vdW-DF2": 3.39}, {"member": "4 atoms", "note": "Its flat form's atoms differ in height by 1.0 Å, so that form isn't a level layer. A reacted structure lies 0.5 eV lower in r²SCAN+rVV10. Its own record lists doubts.", "r²SCAN+rVV10": 3.81, "PBEsol": 4.14, "rev-vdW-DF2": 4.18}, {"member": "5 atoms", "note": "Its flat form's atoms differ in height by 1.0 Å, so that form isn't a level layer. A reacted structure lies 1.1 eV lower in r²SCAN+rVV10. Its own record lists doubts.", "r²SCAN+rVV10": 3.2, "PBEsol": 2.93, "rev-vdW-DF2": 3.2}, {"member": "6 atoms", "note": "Its flat form's atoms differ in height by 1.3 Å, so that form isn't a level layer. A reacted structure lies 1.1 eV lower in r²SCAN+rVV10. Its own record lists doubts.", "r²SCAN+rVV10": 4.52, "PBEsol": 4.95, "rev-vdW-DF2": 4.61}], "agreement": {"margin": 0.05, "all methods": {"on_each_member's_sign": {"agree": 5, "disagree": 0}, "on_each_pair's_order": {"agree": 10, "disagree": 0}}, "PBEsol against r²SCAN+rVV10": {"on_each_member's_sign": {"agree": 5, "disagree": 0}, "on_each_pair's_order": {"agree": 10, "disagree": 0}, "mean_difference": -0.012, "mean_absolute_difference_as_percent_of_the_mean_size": 8.8, "mean_absolute_difference_in_changes_between_members_as_percent_of_their_mean_size": 70.1}, "rev-vdW-DF2 against r²SCAN+rVV10": {"on_each_member's_sign": {"agree": 5, "disagree": 0}, "on_each_pair's_order": {"agree": 10, "disagree": 0}, "mean_difference": 0.094, "mean_absolute_difference_as_percent_of_the_mean_size": 3.1, "mean_absolute_difference_in_changes_between_members_as_percent_of_their_mean_size": 25.9}}}, {"quantity": "energy per atom over the bulk metal, in eV", "methods_and_checks": ["Slab DFT in our DFT code, on the lowest flat and heaped clusters that a search with learned potentials and DFT found. Each semilocal method relaxed those, and any hybrid's or VASP's values are single points. A positive binding is a gain. One that breaks or much stretches a bond of the slab counts as reacted, and is used only where no other was found, or where most clusters react. A cluster is heaped if an atom sits on top of others, or stands over 1.2 Å above one and clearly further from the slab, so an upright one counts. Any other is called flat, and can be tilted, puckered or even three-dimensional. Either may be a saddle. This method missed our own marks against measurements. In r²SCAN+rVV10, dimers' binding on metals had a median error of 47% (0.09 eV; always guessing the measured median gives 34%), too strong in 6 of 14, with the right sign in 10 of 11 changes over 0.1 eV. Lone atoms' binding, nearly all on metals, had a median error of 26% (0.53 eV; always guessing the measured median gives 15%), too strong in 21 of 26, with the right sign in 48 of 62 changes over 0.1 eV. Whether the flat cluster of six is the lower gave the observed wetting in 50 of 59 pairs, and wrongly said 'wets' in 9 and 'does not wet' in 0, while guessing that metals alone are wetted gets 50. No nitride, silica or passivated face was among these. The search can miss a form's lowest cluster, and the slab, its mesh or a sheet's cell can be too small. A search of twice the effort from another seed, on 25 random pairs whose surface mostly stays intact, ended over 0.1 eV lower for 8 of 129 structures and as much higher for 1 (by at most 1.2 eV, or 11% of that one's binding against free atoms). It found 6 forms that the first hadn't, and missed 3. With a denser mesh (and a metal one layer thicker) or a wider sheet, the binding per atom of 12 clusters of four against free atoms moved by at most 0.09 eV (2%). Heaped less flat moved by at most 0.11 eV (10% of its mean size), but for one case whose new search missed the lowest heap, by 2.0 eV."], "members": [{"member": "2 atoms", "note": "Its flat form's atoms differ in height by 0.9 Å, so that form isn't a level layer. A reacted structure lies 0.9 eV lower in r²SCAN+rVV10. Its own record lists doubts.", "r²SCAN+rVV10": 4.73, "PBEsol": 4.98, "rev-vdW-DF2": 4.62}, {"member": "3 atoms", "note": "A reacted structure lies 0.4 eV lower in r²SCAN+rVV10. Its own record lists doubts.", "r²SCAN+rVV10": 4.1, "PBEsol": 4.28, "rev-vdW-DF2": 4.01}, {"member": "4 atoms", "note": "Its flat form's atoms differ in height by 1.0 Å, so that form isn't a level layer. A reacted structure lies 0.5 eV lower in r²SCAN+rVV10. Its own record lists doubts.", "r²SCAN+rVV10": 3.69, "PBEsol": 3.74, "rev-vdW-DF2": 3.51}, {"member": "5 atoms", "note": "Its flat form's atoms differ in height by 1.0 Å, so that form isn't a level layer. A reacted structure lies 1.1 eV lower in r²SCAN+rVV10. Its own record lists doubts.", "r²SCAN+rVV10": 3.56, "PBEsol": 3.66, "rev-vdW-DF2": 3.41}, {"member": "6 atoms", "note": "Its flat form's atoms differ in height by 1.3 Å, so that form isn't a level layer. A reacted structure lies 1.1 eV lower in r²SCAN+rVV10. Its own record lists doubts.", "r²SCAN+rVV10": 3.26, "PBEsol": 3.27, "rev-vdW-DF2": 3.1}], "agreement": {"margin": 0.04, "all methods": {"on_each_member's_sign": {"agree": 5, "disagree": 0}, "on_each_pair's_order": {"agree": 10, "disagree": 0}}, "PBEsol against r²SCAN+rVV10": {"on_each_member's_sign": {"agree": 5, "disagree": 0}, "on_each_pair's_order": {"agree": 10, "disagree": 0}, "mean_difference": 0.118, "mean_absolute_difference_as_percent_of_the_mean_size": 3.1, "mean_absolute_difference_in_changes_between_members_as_percent_of_their_mean_size": 17.5}, "rev-vdW-DF2 against r²SCAN+rVV10": {"on_each_member's_sign": {"agree": 5, "disagree": 0}, "on_each_pair's_order": {"agree": 10, "disagree": 0}, "mean_difference": -0.138, "mean_absolute_difference_as_percent_of_the_mean_size": 3.6, "mean_absolute_difference_in_changes_between_members_as_percent_of_their_mean_size": 6.6}}}]}